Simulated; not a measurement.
{"property": "segregation of a dopant, solute or vacancy to a planar fault", "host": "AlN", "host_structure": "wurtzite", "fault": "I2 stacking fault on (0 0 0 1)", "guest": "Sc on a site of Al, neutral", "series": ["Guests on sites of Al at the I2 stacking fault on (0 0 0 1) in wurtzite AlN"], "definition": "A segregation energy is that of the cell with the guest at a site, less that with it at the reference, 12.2 Å from the fault's middle. A negative one means that the fault binds the guest. The record is for this charge alone, which needn't be the stable one.", "method": "r²SCAN, with plane waves and PAW, in a fixed periodic cell of 240 sites, in which the faults lie 25 Å apart and the guest 10.8 Å from its images. The learned potential PET-MAD, which knows no charge, relaxed 24 starts, with the guest or its neighbours pushed off each site. r²SCAN relaxed every atom, from each ideal site, shaken and without symmetry. The plane waves faded out smoothly about a cutoff of 510 eV, with Gaussian smearing of 0.01 eV, and energies are taken to zero width. The k-mesh was 2×2×1, shifted off Γ. The DFT code's search for lower electronic states ran on each final structure, and included magnetic ones. HSE06 and PBEsol repeated the main sites as single points on r²SCAN's structures, at 480 and 480 eV. The structures were scaled by 1.002 for PBEsol, which brings the pure host to that functional's own volume. There is no spin–orbit coupling, and no vibration or temperature. Neighbours are listed out to 2.30 Å, or to 1.22 times the nearest one's distance if that is more.", "known_errors": "No segregation energy has been checked against a measurement. Wider or longer cells moved ten guests' energies by 0.003 eV (3%) on average, and at most by 0.019. A search with about three times the starts, and harder shakes, changed one of 32 cases drawn at random by over 0.01 eV: an interstitial H, by 0.08. None of those guests had a lone pair.", "segregation_energy_on_the_site_nearest_the_fault's_middle_eV": {"r2SCAN": 0.072, "HSE06": 0.068, "PBEsol": 0.067}, "lowest_site_near_the_fault": {"height_ang": -2.22, "segregation_energy_eV": {"r2SCAN": -0.024, "HSE06": -0.021, "PBEsol": -0.017}}, "sites": [{"height_ang": 0.3, "segregation_energy_eV": {"r2SCAN": 0.072, "HSE06": 0.068, "PBEsol": 0.067}, "r2SCAN": {"without_the_guest": {"stacking": "cubic", "neighbours_ang": "3 N at 1.894, 1 N at 1.908", "bader_charge_e": 2.49}, "neighbours_ang": "3 N at 2.041, 1 N at 2.068", "move_off_the_site_ang": 0.01, "bader_charge_e": 1.87, "gap_on_a_mesh_that_misses_the_band_edges_eV": 4.61}}, {"height_ang": -2.22, "segregation_energy_eV": {"r2SCAN": -0.024, "HSE06": -0.021, "PBEsol": -0.017}, "r2SCAN": {"without_the_guest": {"stacking": "cubic", "neighbours_ang": "3 N at 1.890, 1 N at 1.909", "bader_charge_e": 2.5}, "neighbours_ang": "3 N at 2.039, 1 N at 2.081", "move_off_the_site_ang": 0.06, "bader_charge_e": 1.88, "gap_on_a_mesh_that_misses_the_band_edges_eV": 4.68}}, {"height_ang": 2.81, "segregation_energy_eV": {"r2SCAN": 0.113}, "r2SCAN": {"without_the_guest": {"stacking": "hexagonal", "neighbours_ang": "4 N at 1.894", "bader_charge_e": 2.5}, "neighbours_ang": "3 N at 2.041, 1 N at 2.053", "move_off_the_site_ang": 0.01, "bader_charge_e": 1.87, "gap_on_a_mesh_that_misses_the_band_edges_eV": 4.63}}, {"height_ang": -4.71, "segregation_energy_eV": {"r2SCAN": 0.014}, "r2SCAN": {"without_the_guest": {"stacking": "hexagonal", "neighbours_ang": "3 N at 1.890, 1 N at 1.896", "bader_charge_e": 2.5}, "neighbours_ang": "3 N at 2.039, 1 N at 2.067", "move_off_the_site_ang": 0.07, "bader_charge_e": 1.88, "gap_on_a_mesh_that_misses_the_band_edges_eV": 4.79}}, {"height_ang": 10.29, "segregation_energy_eV": {"r2SCAN": 0.0}, "r2SCAN": {"without_the_guest": {"stacking": "hexagonal", "neighbours_ang": "3 N at 1.890, 1 N at 1.896", "bader_charge_e": 2.5}, "neighbours_ang": "3 N at 2.040, 1 N at 2.068", "move_off_the_site_ang": 0.06, "bader_charge_e": 1.88, "gap_on_a_mesh_that_misses_the_band_edges_eV": 4.81}}, {"height_ang": -12.18, "role": "the reference", "stands_at_eV": 0.0, "r2SCAN": {"without_the_guest": {"stacking": "hexagonal", "neighbours_ang": "3 N at 1.890, 1 N at 1.896", "bader_charge_e": 2.5}, "neighbours_ang": "3 N at 2.040, 1 N at 2.068", "move_off_the_site_ang": 0.06, "bader_charge_e": 1.88, "gap_on_a_mesh_that_misses_the_band_edges_eV": 4.81}}], "change_in_the_fault's_energy_for_each_percent_of_those_sites_mJ_per_m2": {"about": "It's an estimate for dilute guests spread at random, with no segregation. One part sums the energies on the 4 atomic planes of Al nearest the fault, and is uncertain by about 0.4, from the reference alone. The other is from the fault's own stress, as each per cent changes the lattice by +0.114%, taken as alike along all axes.", "r2SCAN": 6.7, "its_parts": {"from_the_sites": 3.4}}, "relaxation_volume_at_the_reference_from_the_cell's_pressure_r2SCAN_ang3": 7.1, "clean_fault_r2SCAN": {"energy_mJ_per_m2": 210, "expansion_along_the_normal_ang": 0.069, "volume_for_each_site_ang3": 10.44}, "perfect_crystal_r2SCAN": {"space_group": "P6_3mc (186)", "unstrained_cell_to_which_the_indices_refer": {"a_ang": 3.107, "b_ang": 3.107, "c_ang": 4.979, "alpha": 90.0, "beta": 90.0, "gamma": 120.0}, "bulk_modulus_at_fixed_shape_and_sites_GPa": 211, "unstrained_gap_eV": 4.91}, "structures_r2SCAN": {"about": "The atoms are those nearest the guest, in Å from it, with z along the fault's normal.", "cell_ang": [[9.321, -5.382, 0.0], [0.0, 10.763, 0.0], [-1.554, -0.897, 24.964]], "at_a_height_of_0.3_ang": ["Sc 0.000 0.000 0.000", "N -1.675 -0.967 -0.652", "N 0.000 1.935 -0.652", "N 1.675 -0.967 -0.652", "N 0.000 0.000 2.068", "Al -1.581 -0.913 -2.543", "Al 0.000 1.826 -2.543", "Al 1.581 -0.913 -2.543", "Al 1.570 0.906 2.560", "Al 0.000 -1.813 2.560", "Al -1.570 0.906 2.560", "Al 1.565 2.728 0.002", "Al 3.145 -0.008 0.002", "Al -1.580 -2.720 0.002", "Al 1.580 -2.720 0.002", "Al -3.145 -0.008 0.002", "Al -1.565 2.728 0.002"], "at_the_reference": ["Sc 0.000 0.000 0.000", "N -1.692 -0.977 -0.587", "N 1.692 -0.977 -0.587", "N 0.000 1.953 -0.587", "N 0.000 0.000 2.068", "N 0.000 0.000 -2.977", "Al -1.591 -0.918 -2.458", "Al 1.590 -0.918 -2.458", "Al 0.000 1.837 -2.458", "Al 1.565 2.732 0.059", "Al 3.149 -0.011 0.059", "Al -1.584 -2.722 0.059", "Al 1.584 -2.722 0.059", "Al -3.149 -0.011 0.059", "Al -1.565 2.732 0.059", "Al -1.566 -0.904 2.580", "Al 1.566 -0.904 2.580", "Al 0.000 1.808 2.580"]}, "run_times": ["r²SCAN relaxation of the perfect crystal, in the DFT code (4 atoms): 10 s on 8 vCPUs (AMD EPYC).", "r²SCAN relaxation of a fault, with single points of it and of the perfect crystal, in the DFT code (20 atoms): 39 s on 16 vCPUs (AMD EPYC).", "a search of a guest's sites and forms on the learned potential PET-MAD (240 atoms): 159 s on 16 vCPUs (AMD EPYC).", "r²SCAN runs of the wide cell without a guest, in the DFT code, 2 runs (240 atoms): 34 to 79 s each on 16 vCPUs (AMD EPYC, Intel Xeon).", "r²SCAN relaxation and single point of a guest at one site, in the DFT code, 6 runs (240 atoms): 192 to 871 s each on 16 vCPUs (AMD EPYC, AMD EPYC 9R45, Intel Xeon).", "HSE06 single points on r²SCAN's structures, in the DFT code (240 atoms): 53 s on one H100.", "PBEsol search for the perfect crystal's volume, in the DFT code (4 atoms): 4 s on 8 vCPUs (AMD EPYC).", "PBEsol single points on r²SCAN's structures, in the DFT code, 3 runs (240 atoms): 94 to 133 s each on 16 vCPUs (AMD EPYC 9755, Intel Xeon 6975P-C)."]}